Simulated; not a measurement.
{"material": "Pm-3m TmAu(110) on Pbcn ZnTa₂O₆(010)", "family": "metals on semiconductors and insulators", "design": {"substrate": "ZnTa2O6", "film": "TmAu", "fit": 1}, "method": "Our DFT code. r²SCAN+rVV10 with PAW at 480 eV and a dipole correction, on two stoichiometric slabs that meet at one interface, in vacuum. A metal's slab is about 12 Å thick, and another's about 18 to 22 Å, or less in the densest crystals. The learned potential PET-MAD, with D3, thins the strained film, relaxes each slab's far face, and searches the placings of a few stored endings. It moves a magnetic metal, and some other magnets, only as a whole, and those thin as a usual metal does. For up to three pairs of endings, DFT then relaxes up to 6 Å on each side of the interface, with the rest of the film rigid, and the same atoms of each slab alone. The values are those of the pair with the highest work of separation less the cost of its two cuts, which is the potential's less what the bare slabs gain in DFT. Band edges are the unstrained bulk crystals' in HSE06, plus spin–orbit shifts from r²SCAN in VASP where an element is as heavy as Cu (in a magnet, only with Se, Br, Te or I). They are lined up by the atoms' potentials in each slab's middle, and followed to the interface along any field there. Where a metal's carriers enter r²SCAN's own bands, they are read just behind the relaxed atoms. The crystals were relaxed once beforehand in VASP's r²SCAN+rVV10, and PET-MAD ranked their faces.", "check_against_measurements": {"summary": "The barriers were compared with published measurements on 249 pairs, whatever face was measured and with a pair's two barriers related by its measured gap, and were 0.45 eV off for electrons and 0.53 for holes (root mean square), with the largest misses on wide gaps. Their differences between two substrates under one metal beat predicting none, though for electrons only narrowly without the gaps of over 5 eV, but those between two metals on one substrate didn't: they were 0.44 eV off against 0.38, though 70% of those measured at 0.2 eV or more had the right sign. The works were compared with those of 62 pairs, mostly from liquid drops on ceramics or glass and then raised by 28% (the median by which the solid metals' calculated surface energies exceed their liquids' measured surface tensions), and were 0.76 J/m² too high on average, most of all on nitrides, SiC and diamond, and their differences were worse than predicting none (1.04 against 0.54 J/m²). The dipole is unchecked. Where two metals' barriers were calculated to differ by 0.65 eV or more, the measured difference was typically a third of that, so a ranking of metals is the calculation's, and may not hold in real contacts. The 25 electron barriers that were calculated at 0.6 eV or less, with 1.5 eV or more for holes, were 0.5 eV too low on average. About a fifth of the library was added after this comparison: most of its magnets, ordered alloys and semimetals, every crystal of over 24 atoms, and those with Pr, Nd or a noble gas. Eleven electron barriers with those metals, seven of them Cr's, were then 0.77 eV off, or 0.43 without Cr on BN, which was 2.2 eV too low. Three more were stopped unfinished.", "properties": {"electron barrier": {"bar": "missed, with an error in a change of substrate of 0.63 eV, against a bar of 0.40 and 1.31 for predicting no change", "least_change_taken_as_resolved": "0.65 eV"}, "hole barrier": {"bar": "missed, with an error in a change of substrate of 0.80 eV, against a bar of 0.40 and 1.71 for predicting no change", "least_change_taken_as_resolved": "0.8 eV"}}, "failed": {"a barrier's change between two metals on one substrate": "an error of 0.44 eV, against a bar of 0.40 and 0.38 for predicting no change", "work of separation": "an error in a change of 1.04 J/m², against a bar of 0.45 and 0.54 for predicting no change"}}, "known_limit": "Against measurements of liquid metals on crystals with a gap, this method's works of separation did worse than predicting no change. They are those of ideal, clean faces, and can be many times the measured ones, above all on diamond, SiC and nitrides. Where our DFT code holds a lanthanide's 4f shell in the core, it uses pslibrary's PAW files with an added f projector. That projector was set by agreement with VASP, so a repeat in VASP isn't wholly independent.", "no_result": "The band edges of bulk ZnTa₂O₆ couldn't be calculated, so no DFT was run on the interface. The electrons did not reach self-consistency.", "run_times": ["r²SCAN+rVV10 potentials and edges of a bulk crystal in our DFT code (36 atoms): 16 s on 16 vCPUs (Intel Xeon).", "HSE06 band edges of a bulk crystal in our DFT code (36 atoms): 21 s on 60 vCPUs (AMD EPYC).", "a step, with no result: 999 s on 16 vCPUs (AMD EPYC).", "structure search with the learned potential PET-MAD and D3 (202 atoms): 462 s on 16 vCPUs (AMD EPYC)."]}